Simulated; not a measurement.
{"formula": "Li3As11", "space_group": "Cm", "property": "band gap", "method": {"name": "HSE06, without phonons or spin–orbit coupling, but for the values that name the coupling", "program": "dft", "known_error": "In our tests on 150 semiconductors to which it gave 1 to 4 eV, HSE06 missed the measured gap by 0.3 eV on average, and was up to about 1 eV too narrow in ionic ones."}, "notes": ["Coordinates of k are in the reciprocal axes of the conventional cell."], "structure": {"cell": {"a": 14.117, "b": 8.003, "c": 7.106, "beta": 119.79}, "sites": [["Li", "2a", 0, 0, 0], ["Li", "2a", 0.2987, 0, 0.7739], ["Li", "2a", 0.6034, 0, 0.3706], ["As", "2a", 0.1047, 0, 0.4206], ["As", "2a", 0.5086, 0, 0.9373], ["As", "2a", 0.786, 0, 0.771], ["As", "4b", 0.0132, 0.2386, 0.4627], ["As", "4b", 0.0692, 0.2446, 0.8516], ["As", "4b", 0.2622, 0.2648, 0.9548], ["As", "4b", 0.3238, 0.3452, 0.3295]], "relaxed_in": "r²SCAN", "starting_structure": "a guess, made by putting other elements into another crystal's structure, and relaxing or resizing it with learned potentials"}, "values": {"band_gap_eV": 1.18, "gap_type": "indirect", "valence_top_at": "Γ", "conduction_bottom_at": "zone-boundary point k = (0, 0, 0.5)", "least_direct_gap_eV": 1.62, "least_direct_gap_at": "zone-boundary point k = (0, 0, 0.5)", "band_gap_with_spin_orbit_eV": 1.17}, "ground_state": {"method": "r²SCAN", "program": "dft", "energy_above_hull_meV_per_atom": 0, "band_gap_eV": 0.83, "magnetic_order": "none"}, "notes_on_the_results": {"notes": ["The gap with spin–orbit coupling is HSE06's, less the 0.01 eV that the coupling takes from the gap in r²SCAN on this structure."]}, "run_times": {"this_property": ["HSE06 single point (14 atoms, 48 k-points): 20 s on 16 vCPUs (AMD EPYC).", "r²SCAN+SOC single point with band energies (14 atoms, 48 k-points, with a search for the band edges over many further k-points): 83 s on 16 vCPUs (Intel Xeon).", "Together these used 27 vCPU-minutes.", "Of these, the runs added for a study of the band edges with spin–orbit coupling (methods run: r²SCAN+SOC) used 22 vCPU-minutes.", "A calculation may also rest on runs that weren't added for it."]}}